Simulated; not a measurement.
{"subject": "Diffusion of S in place of Si, with one Si vacancy, along the (011) twin boundary of TiSi2 (C54)", "series": ["Vacancies, alone or with a guest, diffusing along the (011) twin boundary of TiSi2 (C54), in which the moving element changes", "Diffusion of S in place of Si, with one Si vacancy, along grain boundaries of TiSi2 (C54), in which the boundary changes"], "method": "Plane-wave PAW r²SCAN, at a cutoff of 360 eV, with no spin–orbit coupling, zero-point energy, tunnelling or entropy. The periodic cell has 192 sites and one defect, 11.2 Å from its images. Its size is fixed, as are the atoms at its second boundary, 12.0 Å away. The perfect crystal's cell has 96 sites, and meshes that are about as dense. A learned potential proposed the defect's forms and the hops between them, some of several atoms at once, within about 4.5 Å of the boundary. An optimiser of ours then relaxed on r²SCAN's forces the forms that might be lowest, and the forms and saddles of the lowest routes, aiming at 0.03 eV/Å, on 4 k-points and with a Gaussian smearing of 0.25 eV. Those runs had no spin. It passed by those of the host's hops that the potential, corrected by the case's DFT results, put about 0.3 eV or more under their route's top. For some lesser hop it found only a path that stays under the route's top, and no saddle. Hops in which atoms pass from site to site in a ring round the cell, or that take an antisite about half its width from the rest of the defect, were left out. Each relaxed hop was traced from end to end, in steps that move no atom by more than about 1 Å, so a short one may have no points but its ends and its top. No frequencies were calculated. Each energy is a single point on 22 k-points, with a search for lower electronic states, extrapolated from a smearing of 0.15 eV. There the program solves a few k-points and interpolates to the rest, and the search's trials take a coarser mesh. The other methods are such single points on r²SCAN's deciding structures, on 22 k-points, scaled to their own volume of TiSi2: PBEsol (330 eV, lengths × 0.996) and RPBE (330 eV, lengths × 1.0114). Lengths, charges and moments are r²SCAN's. A route is a chain of hops that carries S on without end, at least partly along the named direction, and its migration barrier is its highest point over that defect's lowest form. A guest and its vacancy or extra atom travel together, within about half the cell's width, so routes on which they part are left out. Of the host's atoms only Si was sent from site to site, so forms and routes with antisites weren't sought, though any that turned up count. They could raise or lower the barrier. Each migration barrier counts from the lowest state in its own cell, so where the boundary binds the mover it can have a higher one than the crystal and still carry more.", "known_errors": "In random cases without a gap, a second search, twice as hard and on another potential, changed the easiest direction's value by 0.03 eV on average (2% of the mean value), and by over 0.1 eV in 4 of 32, and the other direction's by 0.02 eV on average (1% of the mean value), and by over 0.1 eV in 3 of 32. In tests, mostly of metals' grain boundaries, a new search in a cell of about twice the area changed the easiest direction's value by 0.15 eV on average (8% of the mean value), and by over 0.1 eV in 7 of 12, and the other direction's by 0.13 eV on average (6% of the mean value), and by over 0.1 eV in 3 of 11. One ordered boundary or interface at 0 K isn't a real one, which is more disordered and has many routes. ", "lab_check": "Too few measurements could be compared to pass or fail our migration barriers in conducting compounds. The mean error of r²SCAN was 1.56 eV for 3 loosely measured activation energies of guests in films of TiN (205% of their size, with all of ours too high). Such measurements disagree widely, and a film may have open gaps between its grains.", "clean_boundary": {"method": "r²SCAN", "crystal": "C54", "disorientation_deg": 88.03, "energy_J_m2": 0.273, "excess_volume_A": 0.12, "work_of_separation_J_m2": 3.71, "roomiest_hole_radius_A": 2.19, "roomiest_hole_radius_in_the_bulk_A": 1.74, "repeat_in_coincidence_cells": 1, "found_by": "A search of 1,394 trials on interatomic potentials, ranked by the learned PET-MAD, varied the grains' slide, the boundary's number of atoms and its repeat, at the crystal's composition. r²SCAN relaxed the lowest candidates, and this is the lowest of those that ended soundly, or the simplest that ties with it."}, "in_the_perfect_crystal": [{"defect": "S in place of Si, with one Si vacancy", "searched": {"PET-MAD": {"starts": 48, "forms": 20, "paths": 64}, "r²SCAN": {"forms": 6, "paths": 5, "further_tops_looked_at": 1}}, "forms": [{"form": "A", "S": {"neighbours_A": {"Ti": [2.46, 2.48, 2.57, 2.7, 2.75], "Si": [2.64, 2.71, 2.86, 2.94]}, "next_atom_beyond_those_A": 3.18, "Voronoi_volume_A3": 15.5, "from_the_nearest_Si_site_A": 0.05, "Bader_charge_e": -1.17}, "emptiest_Si_site_before_it_was_emptied": {"neighbours_A": {"Si": [2.52, 2.52, 2.67, 2.79, 2.79, 3.19, 3.19, 3.19, 3.19], "Ti": [2.55, 2.55, 2.74, 2.74, 2.78]}, "next_atom_beyond_those_A": 4.18, "Voronoi_volume_A3": 13.9}, "nearest_atom_to_that_site_now_A": 2.47, "S_to_that_A": 2.49, "over_the_lowest_form_eV": {"r²SCAN": 0.0}}, {"form": "B", "S": {"neighbours_A": {"Ti": [2.43, 2.5, 2.6, 2.65, 2.85], "Si": [2.55, 2.74, 2.83, 2.99]}, "next_atom_beyond_those_A": 3.14, "Voronoi_volume_A3": 15.2, "from_the_nearest_Si_site_A": 0.17, "Bader_charge_e": -1.19}, "emptiest_Si_site_before_it_was_emptied": {"neighbours_A": {"Si": [2.52, 2.52, 2.67, 2.79, 2.79, 3.19, 3.19, 3.19, 3.19], "Ti": [2.55, 2.55, 2.74, 2.74, 2.78]}, "next_atom_beyond_those_A": 4.18, "Voronoi_volume_A3": 13.9}, "nearest_atom_to_that_site_now_A": 2.5, "S_to_that_A": 2.62, "over_the_lowest_form_eV": {"r²SCAN": 0.19}}, {"form": "C", "S": {"neighbours_A": {"Ti": [2.51, 2.51, 2.6, 2.6, 2.85], "Si": [2.58, 2.58, 2.97, 2.97]}, "next_atom_beyond_those_A": 3.21, "Voronoi_volume_A3": 15.7, "from_the_nearest_Si_site_A": 0.16, "Bader_charge_e": -1.16}, "emptiest_Si_site_before_it_was_emptied": {"neighbours_A": {"Si": [2.52, 2.52, 2.67, 2.79, 2.79, 3.19, 3.19, 3.19, 3.19], "Ti": [2.55, 2.55, 2.74, 2.74, 2.78]}, "next_atom_beyond_those_A": 4.18, "Voronoi_volume_A3": 13.9}, "nearest_atom_to_that_site_now_A": 2.52, "S_to_that_A": 2.52, "over_the_lowest_form_eV": {"r²SCAN": 0.5}}, {"form": "D", "S": {"neighbours_A": {"Ti": [2.47, 2.48, 2.63, 2.67, 2.74], "Si": [2.62, 2.64, 2.76, 2.92, 2.93]}, "next_atom_beyond_those_A": 3.21, "Voronoi_volume_A3": 14.2, "from_the_nearest_Si_site_A": 0.04, "Bader_charge_e": -1.15}, "emptiest_Si_site_before_it_was_emptied": {"neighbours_A": {"Si": [2.52, 2.52, 2.67, 2.79, 2.79, 3.19, 3.19, 3.19, 3.19], "Ti": [2.55, 2.55, 2.74, 2.74, 2.78]}, "next_atom_beyond_those_A": 4.18, "Voronoi_volume_A3": 13.9}, "nearest_atom_to_that_site_now_A": 2.52, "S_to_that_A": 4.72, "over_the_lowest_form_eV": {"r²SCAN": 0.61}}], "main_hops": [{"hop": 1, "between_forms": ["B", "B"], "atoms_that_move_A": [["S", 2.46]], "S_at_the_top": {"neighbours_A": {"Si": [2.39, 2.58], "Ti": [2.44, 2.45, 2.47, 2.64]}, "next_atom_beyond_those_A": 3.27, "Voronoi_volume_A3": 16.6, "Bader_charge_e": -1.28}, "top_over_its_two_ends_eV": {"r²SCAN": [0.43, 0.43]}, "top_over_the_lowest_form_eV": {"r²SCAN": 0.62}}, {"hop": 2, "between_forms": ["one that isn't listed", "D"], "atoms_that_move_A": [["Si", 2.58]], "Si_at_the_top": {"neighbours_A": {"Si": [2.29, 2.44], "Ti": [2.51, 2.51, 2.6, 2.7]}, "next_atom_beyond_those_A": 3.21, "Voronoi_volume_A3": 16.7, "Bader_charge_e": -0.71}, "top_over_the_lowest_form_eV": {"r²SCAN": 0.89}}, {"hop": 3, "between_forms": ["C", "D"], "atoms_that_move_A": [["Si", 2.57]], "Si_at_the_top": {"neighbours_A": {"Si": [2.3, 2.37], "Ti": [2.5, 2.52, 2.54, 2.76]}, "next_atom_beyond_those_A": 3.09, "Voronoi_volume_A3": 16.8, "Bader_charge_e": -0.74}, "top_over_its_two_ends_eV": {"r²SCAN": [0.39, 0.29]}, "top_over_the_lowest_form_eV": {"r²SCAN": 0.89}}], "lowest_route_in_any_direction": {"hops_in_a_repeat": 18, "repeat_A": 4.78, "highest_hop": 3, "migration_barrier_eV": {"r²SCAN": 0.89, "PBEsol": 0.99, "RPBE": 0.89}}}], "at_the_boundary": [{"defect": "S in place of Si, with one Si vacancy", "searched": {"PET-MAD": {"starts": 102, "forms": 83, "paths": 272}, "r²SCAN": {"forms": 19, "paths": 13, "further_tops_looked_at": 21}}, "forms": [{"form": "A", "S": {"height_A": 0.86, "neighbours_A": {"Ti": [2.45, 2.55, 2.6, 2.69, 2.79], "Si": [2.65, 2.9, 2.95]}, "next_atom_beyond_those_A": 3.23, "Voronoi_volume_A3": 17.5, "from_the_nearest_Si_site_A": 0.3, "Bader_charge_e": -1.14}, "emptiest_Si_site_before_it_was_emptied": {"height_A": 1.15, "neighbours_A": {"Si": [2.31, 2.47, 2.7, 2.71], "Ti": [2.48, 2.59, 2.66, 2.79, 2.84]}, "next_atom_beyond_those_A": 3.07, "Voronoi_volume_A3": 14.1}, "nearest_atom_to_that_site_now_A": 2.02, "S_to_that_A": 2.02, "over_the_lowest_form_eV": {"r²SCAN": 0.0}}, {"form": "B", "S": {"height_A": 1.19, "neighbours_A": {"Si": [2.39, 2.86], "Ti": [2.46, 2.47, 2.55, 2.8, 2.85]}, "next_atom_beyond_those_A": 3.19, "Voronoi_volume_A3": 17.1, "from_the_nearest_Si_site_A": 1.38, "Bader_charge_e": -1.26}, "emptiest_Si_site_before_it_was_emptied": {"height_A": 1.15, "neighbours_A": {"Si": [2.31, 2.47, 2.7, 2.71], "Ti": [2.48, 2.59, 2.66, 2.79, 2.84]}, "next_atom_beyond_those_A": 3.07, "Voronoi_volume_A3": 14.1}, "nearest_atom_to_that_site_now_A": 1.55, "S_to_that_A": 1.55, "over_the_lowest_form_eV": {"r²SCAN": 0.44}}, {"form": "C", "S": {"height_A": 0.98, "neighbours_A": {"Si": [2.27, 2.75, 2.84, 2.93], "Ti": [2.49, 2.52, 2.61, 2.62, 2.81]}, "next_atom_beyond_those_A": 3.25, "Voronoi_volume_A3": 15.0, "from_the_nearest_Si_site_A": 0.21, "Bader_charge_e": -1.36}, "emptiest_Si_site_before_it_was_emptied": {"height_A": 1.15, "neighbours_A": {"Si": [2.31, 2.47, 2.7, 2.71], "Ti": [2.48, 2.59, 2.66, 2.79, 2.84]}, "next_atom_beyond_those_A": 3.07, "Voronoi_volume_A3": 14.1}, "nearest_atom_to_that_site_now_A": 2.19, "S_to_that_A": 3.12, "over_the_lowest_form_eV": {"r²SCAN": 0.93}}], "main_hops": [{"hop": 1, "between_forms": ["one that isn't listed", "B"], "atoms_that_move_A": [["Si", 2.52], ["Si", 2.43], ["S", 1.32]], "S_at_the_top": {"height_A": 1.91, "neighbours_A": {"Ti": [2.47, 2.5, 2.65, 2.66, 2.74], "Si": [2.64, 2.83, 2.85, 2.89, 2.9]}, "next_atom_beyond_those_A": 3.18, "Voronoi_volume_A3": 14.9, "Bader_charge_e": -1.16}, "top_over_the_lowest_form_eV": {"r²SCAN": 1.57}}, {"hop": 2, "between_forms": ["C", "one that isn't listed"], "atoms_that_move_A": [["Si", 2.07]], "Si_at_the_top": {"height_A": 0.1, "neighbours_A": {"Ti": [2.52, 2.55, 2.67, 3.12], "Si": [2.74, 2.84], "S": [3.13]}, "next_atom_beyond_those_A": 3.21, "Voronoi_volume_A3": 18.7, "Bader_charge_e": -0.54}, "top_over_the_lowest_form_eV": {"r²SCAN": 1.57}}, {"hop": 3, "between_forms": ["A", "one that isn't listed"], "atoms_that_move_A": [["Si", 3.21]], "Si_at_the_top": {"height_A": 1.0, "neighbours_A": {"Si": [2.26], "S": [2.27], "Ti": [2.48, 2.53, 2.55, 2.67]}, "next_atom_beyond_those_A": 3.09, "Voronoi_volume_A3": 15.2, "Bader_charge_e": -0.28}, "top_over_the_lowest_form_eV": {"r²SCAN": 1.62}}, {"hop": 4, "between_forms": ["B", "C"], "atoms_that_move_A": [["Si", 2.9], ["S", 1.45]], "S_at_the_top": {"height_A": 1.09, "neighbours_A": {"Si": [2.36, 2.48], "Ti": [2.45, 2.47, 2.49, 2.55]}, "next_atom_beyond_those_A": 3.21, "Voronoi_volume_A3": 15.2, "Bader_charge_e": -1.3}, "top_over_its_two_ends_eV": {"r²SCAN": [1.2, 0.71]}, "top_over_the_lowest_form_eV": {"r²SCAN": 1.64}}], "lowest_route_along_[100]": {"hops_in_a_repeat": 13, "repeat_A": {"[100]": 4.78, "[01-1]": 0.0}, "highest_hop": 4, "migration_barrier_eV": {"r²SCAN": 1.64, "PBEsol": 1.54, "RPBE": 1.49}}, "lowest_route_along_[01-1]": {"hops_in_a_repeat": 20, "repeat_A": {"[100]": 0.0, "[01-1]": 5.92}, "highest_hop": 4, "migration_barrier_eV": {"r²SCAN": 1.64, "PBEsol": 1.54, "RPBE": 1.49}}}], "result": {"in the perfect crystal": {"migration_barrier_eV": {"r²SCAN": 0.89, "PBEsol": 0.99, "RPBE": 0.89}}, "along [100]": {"migration_barrier_eV": {"r²SCAN": 1.64, "PBEsol": 1.54, "RPBE": 1.49}}, "along [01-1]": {"migration_barrier_eV": {"r²SCAN": 1.64, "PBEsol": 1.54, "RPBE": 1.49}}, "segregation_energy_eV_negative_if_bound": {"r²SCAN": -0.61, "PBEsol": -0.59, "RPBE": -0.6}, "easiest_top_over_the_lowest_state_in_the_perfect_crystal_eV": {"r²SCAN": 1.02, "PBEsol": 0.95, "RPBE": 0.89}, "easiest_direction_less_the_perfect_crystal_eV": {"r²SCAN": 0.74, "PBEsol": 0.55, "RPBE": 0.61}, "agreement": "The methods agree on the sign. In r²SCAN, PBEsol and RPBE the migration barrier is higher along the boundary. They span 0.19 eV, or 26% of the largest.", "with_the_segregation_energy_counted": {"about": "That difference plus the segregation energy is the change in the activation energy of the flux that this defect carries, while it's dilute and in equilibrium with the perfect crystal. A strongly bound one soon fills its sites, and then gains less. Another defect may carry more.", "easiest_direction_less_the_perfect_crystal_eV": {"r²SCAN": 0.13, "PBEsol": -0.04, "RPBE": 0.01}, "agreement": "In r²SCAN that flux has a higher activation energy along the boundary. In PBEsol and RPBE the difference is within 0.05 eV of zero. They span 0.17 eV, or 131% of the largest."}, "log10_rates": {"about": "The common logarithm of (kT/h) exp(−E/kT), per second, with that migration barrier as E. The prefactor is assumed, and entropies and correlation are left out, so it may be off by a few powers of ten. It's for a defect that is already there.", "at_100_C": {"easiest direction": {"r²SCAN": -9.3, "PBEsol": -7.9, "RPBE": -7.2, "spread": 2.1}, "perfect crystal": {"r²SCAN": 0.9, "PBEsol": -0.5, "RPBE": 0.9, "spread": 1.4}}, "at_400_C": {"easiest direction": {"r²SCAN": 0.9, "PBEsol": 1.6, "RPBE": 2.0, "spread": 1.1}, "perfect crystal": {"r²SCAN": 6.5, "PBEsol": 5.7, "RPBE": 6.5, "spread": 0.8}}}}, "structures": {"of": "S in place of Si, with one Si vacancy, at the boundary, relaxed in r²SCAN", "cell_A": [[9.5577, 5.9227, 0.0], [-9.5577, 5.9227, 0.0], [0.0, 0.0, 23.9105]], "boundary_at_z_A": 11.96, "symbols": "Ti Ti Ti Ti Ti Ti Ti Ti Si Si Si Si Si Si Si Si Si Si Si Si Si Si Si Si Si Si Si Si Si Si Si Si Si Si Si Si Si Si Si Si Ti Ti Ti Ti Ti Ti Ti Ti Ti Ti Ti Ti Ti Ti Ti Ti Ti Ti Ti Ti Ti Ti Ti Ti Ti Ti Ti Ti Ti Ti Ti Ti Ti Ti Ti Ti Ti Ti Ti Ti Ti Ti Ti Ti Ti Ti Ti Ti Ti Ti Ti Ti Ti Ti Ti Ti Si Si Si Si Si Si Si Si Si Si Si Si Si Si Si Si Si Si Si Si Si Si Si Si Si Si Si Si Si Si Si Si Si Si Si Si Si Si Si Si Si Si Si Si Si Si Si Si Si Si Si Si Si Si Si Si Si Si Si Si Si Si Si Si Si Si Si Si Si Si Si Si Si Si Si Si Si Si Si Si Si Si Si Si Si Si Si Si Si Si Si Si Si Si S", "lowest_form_A": [[-4.14, 10.6, 0.0], [-0.64, 7.63, 0.0], [0.64, 4.67, 0.0], [4.14, 1.71, 0.0], [0.64, 10.6, 0.0], [4.14, 7.63, 0.0], [5.42, 10.6, 0.0], [8.92, 7.63, 0.0], [-1.78, 11.53, 1.15], [-3.0, 8.57, 1.15], [-0.6, 9.53, 1.99], [-4.18, 6.57, 1.99], [-0.6, 9.53, 21.92], [-4.18, 6.57, 21.92], [-3.0, 8.57, 22.76], [-1.78, 11.53, 22.76], [3.0, 5.61, 1.15], [1.78, 2.65, 1.15], [4.18, 3.61, 1.99], [0.6, 0.65, 1.99], [4.18, 3.61, 21.92], [0.6, 0.65, 21.92], [1.78, 2.65, 22.76], [3.0, 5.61, 22.76], [3.0, 11.53, 1.15], [1.78, 8.57, 1.15], [4.18, 9.53, 1.99], [0.6, 6.57, 1.99], [4.18, 9.53, 21.92], [0.6, 6.57, 21.92], [1.78, 8.57, 22.76], [3.0, 11.53, 22.76], [7.78, 11.53, 1.15], [6.56, 8.57, 1.15], [8.95, 9.53, 1.99], [5.38, 6.57, 1.99], [8.95, 9.53, 21.92], [5.38, 6.57, 21.92], [6.56, 8.57, 22.76], [7.78, 11.53, 22.76], [-1.78, 7.5, 3.03], [-3.0, 10.46, 3.03], [-0.59, 7.4, 5.98], [-4.18, 10.36, 5.98], [-2.95, 10.22, 9.03], [-1.78, 7.38, 9.01], [-0.68, 7.22, 11.89], [-4.12, 10.11, 11.92], [-2.98, 10.26, 14.96], [-1.79, 7.28, 15.01], [-4.18, 10.36, 17.93], [-0.6, 7.4, 17.92], [-1.78, 7.5, 20.88], [-3.0, 10.46, 20.88], [3.0, 1.57, 3.03], [1.78, 4.54, 3.03], [4.19, 1.48, 5.98], [0.6, 4.44, 5.98], [1.78, 4.34, 8.92], [3.0, 1.39, 8.92], [4.12, 1.23, 11.97], [0.63, 4.22, 11.95], [1.78, 4.35, 14.98], [3.02, 1.4, 14.97], [0.6, 4.44, 17.93], [4.18, 1.48, 17.93], [3.0, 1.58, 20.88], [1.78, 4.54, 20.88], [3.0, 7.5, 3.03], [1.78, 10.46, 3.03], [4.19, 7.39, 5.99], [0.6, 10.36, 5.98], [1.78, 10.28, 8.94], [3.0, 7.3, 8.93], [4.14, 7.17, 11.96], [0.58, 10.12, 11.92], [1.78, 10.26, 14.98], [2.98, 7.31, 14.97], [0.58, 10.37, 17.91], [4.18, 7.4, 17.93], [3.0, 7.5, 20.88], [1.78, 10.46, 20.88], [7.78, 7.5, 3.03], [6.56, 10.46, 3.03], [8.96, 7.4, 5.98], [5.38, 10.36, 5.98], [6.56, 10.26, 8.92], [7.78, 7.31, 8.93], [8.92, 7.16, 11.96], [5.41, 10.12, 11.96], [6.56, 10.26, 14.99], [7.78, 7.34, 14.99], [5.37, 10.36, 17.93], [8.97, 7.41, 17.93], [7.78, 7.5, 20.88], [6.56, 10.46, 20.88], [-4.19, 8.43, 3.98], [-0.59, 11.39, 3.98], [-1.79, 9.44, 5.03], [-2.99, 6.48, 5.03], [-1.8, 11.28, 6.95], [-2.98, 8.32, 6.96], [-4.18, 6.37, 7.98], [-0.57, 9.35, 7.98], [-4.26, 8.19, 9.94], [-0.54, 11.24, 9.91], [-3.04, 6.2, 10.8], [-2.98, 6.22, 13.11], [-4.09, 8.24, 13.9], [-0.62, 11.19, 13.98], [-0.63, 9.36, 15.86], [-4.19, 6.38, 15.93], [-2.99, 8.32, 16.98], [-1.8, 11.3, 16.98], [-2.99, 6.48, 18.89], [-1.79, 9.44, 18.88], [-0.59, 11.39, 19.92], [-4.19, 8.43, 19.93], [0.59, 2.51, 3.98], [4.19, 5.47, 3.98], [3.0, 3.52, 5.02], [1.79, 0.56, 5.02], [2.99, 5.36, 6.94], [1.8, 2.4, 6.93], [0.6, 0.46, 7.96], [4.19, 3.42, 7.97], [0.6, 2.3, 9.97], [4.18, 5.26, 9.98], [2.98, 3.26, 10.81], [1.8, 0.31, 10.82], [1.75, 0.3, 13.13], [3.02, 3.28, 13.11], [0.6, 2.32, 13.94], [4.18, 5.28, 13.93], [4.21, 3.42, 15.91], [0.57, 0.45, 15.91], [1.79, 2.4, 16.97], [3.0, 5.36, 16.97], [1.78, 0.56, 18.88], [2.99, 3.52, 18.88], [4.19, 5.47, 19.93], [0.59, 2.51, 19.93], [0.59, 8.43, 3.98], [4.19, 11.39, 3.98], [2.99, 9.44, 5.03], [1.79, 6.48, 5.02], [2.99, 11.28, 6.93], [1.79, 8.32, 6.94], [0.58, 6.37, 7.98], [4.18, 9.33, 7.97], [0.68, 8.19, 9.93], [4.17, 11.19, 9.96], [3.0, 9.2, 10.81], [1.81, 6.2, 10.81], [1.75, 6.25, 13.11], [2.98, 9.19, 13.11], [0.5, 8.26, 13.91], [4.17, 11.19, 13.95], [4.18, 9.33, 15.93], [0.58, 6.38, 15.93], [1.78, 8.32, 16.97], [2.99, 11.29, 16.97], [1.79, 6.49, 18.88], [2.98, 9.44, 18.88], [4.19, 11.39, 19.93], [0.58, 8.43, 19.92], [5.37, 8.43, 3.98], [8.97, 11.39, 3.98], [7.77, 9.45, 5.03], [6.57, 6.48, 5.03], [7.77, 11.29, 6.94], [6.56, 8.32, 6.94], [5.38, 6.34, 7.99], [8.97, 9.33, 7.98], [5.37, 8.24, 9.96], [8.94, 11.21, 9.96], [7.78, 9.19, 10.8], [6.52, 6.3, 10.82], [6.61, 6.19, 13.12], [7.78, 9.2, 13.1], [5.39, 8.22, 13.95], [8.95, 11.2, 13.94], [8.97, 9.35, 15.94], [5.38, 6.36, 15.92], [6.56, 8.33, 16.98], [7.76, 11.27, 16.99], [6.57, 6.48, 18.89], [7.77, 9.44, 18.89], [8.97, 11.39, 19.93], [5.36, 8.43, 19.93], [-1.81, 9.24, 11.09]], "top_of_the_easiest_route_A": [[-4.14, 10.6, 0.0], [-0.64, 7.63, 0.0], [0.64, 4.67, 0.0], [4.14, 1.71, 0.0], [0.64, 10.6, 0.0], [4.14, 7.63, 0.0], [5.42, 10.6, 0.0], [8.92, 7.63, 0.0], [-1.78, 11.53, 1.15], [-3.0, 8.57, 1.15], [-0.6, 9.53, 1.99], [-4.18, 6.57, 1.99], [-0.6, 9.53, 21.92], [-4.18, 6.57, 21.92], [-3.0, 8.57, 22.76], [-1.78, 11.53, 22.76], [3.0, 5.61, 1.15], [1.78, 2.65, 1.15], [4.18, 3.61, 1.99], [0.6, 0.65, 1.99], [4.18, 3.61, 21.92], [0.6, 0.65, 21.92], [1.78, 2.65, 22.76], [3.0, 5.61, 22.76], [3.0, 11.53, 1.15], [1.78, 8.57, 1.15], [4.18, 9.53, 1.99], [0.6, 6.57, 1.99], [4.18, 9.53, 21.92], [0.6, 6.57, 21.92], [1.78, 8.57, 22.76], [3.0, 11.53, 22.76], [7.78, 11.53, 1.15], [6.56, 8.57, 1.15], [8.95, 9.53, 1.99], [5.38, 6.57, 1.99], [8.95, 9.53, 21.92], [5.38, 6.57, 21.92], [6.56, 8.57, 22.76], [7.78, 11.53, 22.76], [-1.78, 7.5, 3.03], [-3.0, 10.46, 3.03], [-0.59, 7.4, 5.98], [-4.18, 10.37, 5.97], [-2.95, 10.21, 9.0], [-1.77, 7.32, 8.92], [-0.66, 7.22, 11.95], [-4.14, 10.13, 11.97], [-3.01, 10.26, 14.96], [-1.8, 7.3, 14.95], [-4.19, 10.36, 17.93], [-0.6, 7.4, 17.93], [-1.78, 7.5, 20.88], [-3.0, 10.46, 20.88], [3.0, 1.57, 3.03], [1.78, 4.54, 3.03], [4.18, 1.48, 5.96], [0.6, 4.44, 5.98], [1.77, 4.34, 8.95], [3.02, 1.37, 8.93], [4.04, 1.17, 12.04], [0.65, 4.19, 11.94], [1.77, 4.34, 15.0], [2.99, 1.38, 14.98], [0.59, 4.44, 17.93], [4.18, 1.47, 17.94], [3.0, 1.58, 20.88], [1.78, 4.53, 20.88], [3.0, 7.5, 3.03], [1.78, 10.46, 3.03], [4.19, 7.39, 5.99], [0.6, 10.36, 5.99], [1.8, 10.27, 8.93], [3.01, 7.29, 8.94], [4.16, 7.16, 11.96], [0.64, 10.12, 11.97], [1.77, 10.26, 14.99], [2.99, 7.3, 14.98], [0.59, 10.36, 17.92], [4.18, 7.4, 17.94], [3.0, 7.5, 20.88], [1.78, 10.46, 20.89], [7.78, 7.5, 3.03], [6.56, 10.46, 3.03], [8.96, 7.4, 5.98], [5.38, 10.35, 5.97], [6.54, 10.3, 8.93], [7.78, 7.33, 8.92], [8.91, 7.17, 11.95], [5.42, 10.14, 11.97], [6.55, 10.26, 15.0], [7.77, 7.32, 14.99], [5.37, 10.36, 17.94], [8.96, 7.4, 17.94], [7.78, 7.5, 20.88], [6.56, 10.46, 20.88], [-4.18, 8.43, 3.98], [-0.59, 11.39, 3.98], [-1.78, 9.44, 5.03], [-2.99, 6.48, 5.02], [-1.79, 11.28, 6.95], [-2.98, 8.35, 6.95], [-4.16, 6.38, 7.85], [-0.58, 9.34, 8.01], [-0.58, 11.21, 9.93], [0.62, 8.24, 9.97], [-4.08, 7.21, 10.06], [-3.02, 6.24, 13.01], [-1.64, 9.24, 13.15], [-4.18, 8.2, 13.97], [-0.59, 11.25, 13.96], [-0.6, 9.32, 15.92], [-4.19, 6.37, 15.93], [-3.0, 8.32, 16.97], [-1.8, 11.28, 16.97], [-3.0, 6.48, 18.89], [-1.79, 9.44, 18.88], [-0.59, 11.39, 19.93], [-4.19, 8.43, 19.93], [0.59, 2.51, 3.98], [4.19, 5.47, 3.98], [2.99, 3.53, 5.02], [1.78, 0.56, 5.02], [3.01, 5.33, 6.95], [1.8, 2.41, 6.94], [0.58, 0.45, 8.0], [4.23, 3.41, 8.0], [0.6, 2.31, 9.96], [4.21, 5.23, 9.96], [3.08, 3.24, 10.79], [1.76, 0.31, 10.8], [1.74, 0.3, 13.12], [2.99, 3.28, 13.11], [0.59, 2.32, 13.95], [4.17, 5.27, 13.96], [4.18, 3.41, 15.94], [0.58, 0.45, 15.94], [1.78, 2.4, 16.98], [2.99, 5.36, 16.98], [1.78, 0.56, 18.89], [2.99, 3.52, 18.89], [4.19, 5.47, 19.93], [0.59, 2.5, 19.93], [0.59, 8.43, 3.98], [4.19, 11.38, 3.97], [2.99, 9.43, 5.03], [1.8, 6.48, 5.03], [2.98, 11.28, 6.92], [1.79, 8.31, 6.94], [0.59, 6.36, 7.98], [4.19, 9.33, 7.97], [4.11, 11.09, 9.97], [2.96, 9.14, 10.82], [1.78, 6.22, 10.8], [1.8, 6.21, 13.1], [3.01, 9.19, 13.12], [0.64, 8.19, 13.96], [4.19, 11.17, 13.99], [4.19, 9.32, 15.94], [0.57, 6.37, 15.93], [1.78, 8.31, 16.98], [2.99, 11.28, 16.98], [1.78, 6.48, 18.89], [2.99, 9.44, 18.89], [4.19, 11.39, 19.93], [0.59, 8.43, 19.93], [5.37, 8.42, 3.98], [8.97, 11.39, 3.98], [7.77, 9.44, 5.02], [6.58, 6.48, 5.03], [7.78, 11.28, 6.93], [6.57, 8.32, 6.93], [5.4, 6.36, 7.99], [8.97, 9.35, 7.98], [5.39, 8.23, 9.95], [8.89, 11.22, 10.0], [7.76, 9.21, 10.8], [6.56, 6.25, 10.81], [6.56, 6.24, 13.11], [7.78, 9.22, 13.1], [5.39, 8.23, 13.95], [8.94, 11.2, 13.92], [8.96, 9.34, 15.94], [5.37, 6.37, 15.94], [6.56, 8.32, 16.98], [7.76, 11.29, 16.98], [6.56, 6.48, 18.89], [7.77, 9.44, 18.89], [8.97, 11.39, 19.93], [5.37, 8.43, 19.93], [-2.43, 8.71, 10.86]]}, "run_times": ["search for forms and paths on the learned potential PET-MAD (191 atoms): 2,560 s on 16 vCPUs (AMD EPYC).", "r²SCAN relaxations of forms, paths and saddles in the DFT code, 55 runs (95 to 191 atoms): 122 to 19,719 s each on 8 vCPUs (AMD EPYC, Intel Xeon).", "search for forms and paths on the learned potential PET-MAD, 11 runs (95 to 191 atoms): 2 to 974 s each on 8 vCPUs (AMD EPYC, Intel Xeon).", "r²SCAN single point, with a search for lower electronic states, in the DFT code, 7 runs (191 atoms): 34 to 44 s each on one H100.", "PBEsol stresses of the perfect crystal, for its lattice, in the DFT code (6 atoms): 76 s on 16 vCPUs (AMD EPYC).", "PBEsol single point, with a search for lower electronic states, in the DFT code, 3 runs (191 atoms): 24 to 25 s each on one H100.", "RPBE stresses of the perfect crystal, for its lattice, in the DFT code (6 atoms): 59 s on 16 vCPUs (AMD EPYC).", "RPBE single point, with a search for lower electronic states, in the DFT code, 3 runs (191 atoms): 22 to 27 s each on one H100.", "r²SCAN single point, with a search for lower electronic states, in the DFT code (192 atoms): 27 s on one H200.", "PBEsol single point, with a search for lower electronic states, in the DFT code (192 atoms): 19 s on one H200.", "RPBE single point, with a search for lower electronic states, in the DFT code (192 atoms): 24 s on one H200.", "r²SCAN single point, with a search for lower electronic states, in the DFT code, 8 runs (95 to 96 atoms): 278 to 854 s each on 8 vCPUs (AMD EPYC, AMD EPYC 9755, Intel Xeon).", "PBEsol single point, with a search for lower electronic states, in the DFT code, 4 runs (95 to 96 atoms): 115 to 450 s each on 8 vCPUs (AMD EPYC, Intel Xeon).", "RPBE single point, with a search for lower electronic states, in the DFT code, 4 runs (95 to 96 atoms): 99 to 253 s each on 8 vCPUs (AMD EPYC, Intel Xeon)."]}